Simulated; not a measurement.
{"formula": "Sr3CdTa2O9", "space_group": "C2", "property": "Bader charges", "method": {"name": "r²SCAN, with Bader's analysis of the density", "program": "our DFT code", "known_error": "In our tests on over 100 crystals, our DFT code's and VASP's mean charges of an element differed by 0.01 e in the median, and by about 0.3 e at most, in perchlorates, where our DFT code's match a calculation with all the electrons."}, "notes": ["Sites are numbered by element in the order of the structure's list, and are given only where an element's atoms differ by 0.05 e or more.", "A Bader charge is not an oxidation state: in a salt it's usually smaller, and in an alloy it also counts how the atoms share the space.", "Our own script averages the atoms' charges, and gives any maximum of the density on a bond between two like atoms of a non-metal or metalloid to those atoms.", "The values leave out spin–orbit coupling.", "The remaining notes are on the crystal's structure and ground state.", "In a wide-gap oxide of Ti, V, Nb, Ta, Mo or W, the gap in r²SCAN is typically 0 to 15% below the measured edge of absorption, by our tests.", "With spin–orbit coupling a gap in r²SCAN is usually too narrow, so it needn't be nearer the real one than the gap without."], "values": {"mean_charges_e": {"Sr": 1.64, "Cd": 1.34, "Ta": 2.97, "O": -1.35}, "charges_of_unlike_sites_e": {"O1": -1.4, "O2": -1.35, "O3": -1.34, "O4": -1.31, "O5": -1.4}, "mean_basin_volumes_Å3": {"Sr": 16.6, "Cd": 13.6, "Ta": 9.0, "O": 13.7}}, "structure": {"cell": {"a": 9.788, "b": 5.811, "c": 7.198, "beta": 91.05}, "sites": [["Sr", "2a", 0, 0, 0], ["Sr", "4c", 0.1596, 0.5114, 0.6707], ["Cd", "2b", 0, 0.0171, 0.5], ["Ta", "4c", 0.1729, 0.5089, 0.169], ["O", "2a", 0, 0.4484, 0], ["O", "4c", 0.0728, 0.7436, 0.301], ["O", "4c", 0.1287, 0.2842, 0.3518], ["O", "4c", 0.1555, 0.0889, 0.7207], ["O", "4c", 0.227, 0.7508, 0.9698]], "relaxed_in": "r²SCAN", "starting_structure": "a guess, made by putting other elements into another crystal's structure, and relaxing or resizing it with learned potentials"}, "ground_state": {"method": "r²SCAN", "program": "our DFT code", "energy_above_hull_meV_per_atom": 2, "magnetic_order": "none"}, "run_times": {"this_property": ["Our DFT code, r²SCAN single point with Bader charges (15 atoms, 180 k-points): 64 s on 4 vCPUs (Intel Xeon)."]}}